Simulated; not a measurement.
{"material": "Pmn2₁ Te₂SO₇(010) on P2₁/c La₂SiO₅(010)", "family": "junctions of semiconductors and insulators", "design": {"substrate": "La2SiO5", "film": "Te2SO7", "fit": 1}, "method": "One abrupt interface between two stoichiometric slabs in vacuum, at 0 K, with the film strained to the substrate. Indices are on the axes of each space group's standard setting. Each crystal was relaxed beforehand in r²SCAN+rVV10 in VASP. The learned potential PET-MAD ranked its faces and endings, and with D3 chose the arrangement, and but for magnetic metals and some other magnets set the film's thinning and inner displacements and each slab's far face, which DFT holds as they are. r²SCAN+rVV10 in our DFT code (PAW, 480 eV, dipole correction) relaxed up to 6 Å on each side of the interface, and the same atoms of each slab alone, for up to three pairs of endings. The values are those of the pair with the highest work of separation less the cost of its two cuts, which is the potential's less what the bare slabs gain in DFT. Band edges are those of the unstrained bulk crystals in HSE06, plus any spin–orbit shift from r²SCAN in VASP, lined up by the atoms' potentials in each slab's middle, and followed to the interface along any field there.", "check_against_measurements": {"summary": "The valence offsets were compared with published measurements on 103 pairs, whatever face was measured, and the conduction offsets on 40, many of them derived from measured gaps. They were 0.91 and 0.93 eV off (root mean square). Half of the valence offsets were within 0.38 eV, but 19 missed by over 1 eV, and the worst by 3.9 eV. Sorted afterwards, those with a face that is said to be made neutral by a partly filled plane, or with a warning of a field, did no better than predicting no change, and those with a gap of over 6 eV were about 1.2 eV off. The work and the dipole are unchecked. About a fifth of the library was added after this comparison: most of its magnets, ordered alloys and semimetals, every crystal of over 24 atoms, and those with Pr, Nd or a noble gas.", "properties": {"valence offset": {"bar": "missed, with a mean error in a change of 0.92 eV, against a bar of 0.35 and 1.76 for predicting no change", "least_change_taken_as_resolved": "0.95 eV"}, "conduction offset": {"bar": "missed, with a mean error in a change of 0.70 eV, against a bar of 0.35 and 1.42 for predicting no change", "least_change_taken_as_resolved": "0.95 eV"}}}, "warnings": ["Only those faces of La₂SiO₅ that have small cells were tried, so it may have one of lower energy.", "Nothing tests how far the two crystals would react in time, or whether this interface could be grown. Other faces, endings or oxygen contents can give very different values."], "substrate": {"formula": "La2SiO5", "space_group": "P2_1/c", "lattice_lengths_A": [9.279, 7.502, 7.012], "face": "(010)", "cells_in_the_ending": 1, "outer_planes_before_relaxing": "O, La₂O₂ at 0.8 Å, SiO at 1.3 Å, O at 1.6 Å", "on_the_relaxed_bare_face": "each element's outermost atom lies at a depth of 0.0 Å for O, 0.9 Å for La and 1.2 Å for Si", "hse06_gap_eV": 6.24, "r2scan_rvv10_gap_without_spin_orbit_coupling_eV": 5.07, "spin_orbit_coupling_included": true, "bare_ionisation_energy_eV": 6.88, "bare_electron_affinity_eV": 0.64}, "film": {"formula": "Te2SO7", "space_group": "Pmn2_1", "lattice_lengths_A": [8.824, 6.931, 4.598], "face": "(010)", "cells_in_the_ending": 1, "outer_planes_before_relaxing": "O, SO₂ at 1.5 Å, O at 2.4 Å", "on_the_relaxed_bare_face": "each element's outermost atom lies at a depth of 0.0 Å for O, 1.3 Å for S and 3.1 Å for Te", "note": "The lattice lengths are the unstrained crystal's, and the bare levels the strained film's.", "hse06_gap_eV": 4.83, "r2scan_rvv10_gap_without_spin_orbit_coupling_eV": 4.11, "spin_orbit_coupling_included": true, "bare_ionisation_energy_eV": 9.15, "bare_electron_affinity_eV": 4.32}, "fit": "3 cells of Te₂SO₇(010) on 2 of La₂SiO₅(010), with [10-1] along [101], in 123.3 Å² and 340 atoms; the film is strained by +4.4% and −3.0% in the plane and −1.2% along its normal", "values": {"valence_offset_eV": -2.89, "conduction_offset_eV": -4.31, "work_of_separation_J_per_m2": 0.21, "shortest_distance_across_A": 2.74, "interface_dipole_eV": -0.62, "alignment": "staggered (type II), with the lower conduction edge in Te₂SO₇ and the higher valence edge in La₂SiO₅"}, "standard_errors": {}, "definitions": {"valence_offset_eV": "The film's valence edge less the substrate's.", "conduction_offset_eV": "The film's conduction edge less the substrate's.", "work_of_separation_J_per_m2": "The energy to part the interface into two relaxed slabs, with the film still strained.", "shortest_distance_across_A": "The shortest distance between an atom of the substrate and one of the film.", "interface_dipole_eV": "How far joining raises the film's levels against the substrate's, from where a common vacuum level puts them."}, "search": ["the learned potential PET-MAD, with D3's dispersion, relaxed 32 placings, and has a work of separation of 0.56 J/m² for this one", "La₂SiO₅ ends, before relaxing and in one cell of its face, in O, La₂O₂ at 0.8 Å, SiO at 1.3 Å, O at 1.6 Å", "Te₂SO₇ ends, before relaxing and in one cell of its face, in O, SO₂ at 1.5 Å, O at 2.4 Å"], "other_endings": [], "bonding": "shortest distance across 2.74 Å (O–La, the film's atom first); contacts within 1.17 times their covalent radii and 0.7 Å of both atoms' shortest: O–La 3.2 per nm² at 2.74–3.07 Å", "structure": {"cell_A": [[4.05, 8.794, 0.0], [-9.974, 8.794, 0.0], [0.0, 0.0, 56.0]], "symbols": "O La O O La Si O O O O Si La O O La O O La O O La Si O O O O Si La O O La O O La O O La Si O O O O Si La O O La O O La O O La Si O O O O Si La O O La O O La O O La Si O O O O Si La O O La O O La O O La Si O O O O Si La O O La O O La O O La Si O O O O Si La O O La O O La O O La Si O O O O Si La O O La O O La O O La Si O O O O Si La O O La O O La O O La Si O O O O Si La O O La O O S O O O Te Te O O O O O O Te Te O O O O S S O O O O Te Te O O O O O O Te Te O O O O S S O O O O Te Te O O O O O O Te Te O O O S O O S O O O Te Te O O O O O O Te Te O O O O S S O O O O Te Te O O O O O O Te Te O O O O S S O O O O Te Te O O O O O O Te Te O O O S O O S O O O Te Te O O O O O O Te Te O O O O S S O O O O Te Te O O O O O O Te Te O O O O S S O O O O Te Te O O O O O O Te Te O O O S O", "substrate_atoms": 160, "positions_from_the_learned_potential_A": [[-0.28, 3.74, 6.95], [0.92, 5.48, 8.0], [-3.14, 9.87, 7.74], [1.03, 7.81, 7.75], [-1.1, 8.63, 7.8], [-0.38, 2.65, 8.11], [-1.25, 6.3, 8.19], [-6.71, 14.22, 8.54], [0.81, 3.13, 9.17], [-4.68, 11.42, 9.11], [-5.42, 14.9, 9.26], [-4.81, 8.94, 9.43], [-7.18, 9.73, 9.56], [-2.66, 7.7, 9.67], [-6.88, 12.19, 9.95], [-5.07, 14.01, 10.56], [1.33, 5.25, 10.59], [-0.47, 3.4, 11.31], [0.95, 7.77, 11.45], [-3.63, 9.79, 11.48], [-8.4, 8.87, 11.5], [1.12, 6.2, 11.87], [-8.26, 11.36, 11.93], [-5.78, 11.99, 12.19], [-0.13, 5.59, 12.73], [2.35, 6.22, 12.98], [-7.06, 11.42, 13.03], [2.44, 8.69, 13.38], [-2.3, 7.8, 13.4], [-6.86, 9.84, 13.44], [-5.43, 14.17, 13.6], [-7.3, 12.38, 14.31], [-0.83, 3.58, 14.34], [1.04, 5.37, 15.05], [-3.36, 9.84, 15.21], [1.2, 7.8, 15.25], [-1.06, 8.69, 15.27], [-0.59, 2.63, 15.62], [-1.16, 6.22, 15.67], [-6.6, 14.38, 15.92], [0.67, 3.2, 16.48], [-4.77, 11.37, 16.73], [-5.33, 14.96, 16.79], [-4.86, 8.9, 17.14], [-7.13, 9.79, 17.15], [-2.57, 7.74, 17.19], [-6.96, 12.22, 17.36], [-5.09, 14.01, 18.06], [1.37, 5.21, 18.1], [-0.5, 3.42, 18.8], [0.94, 7.74, 18.96], [-3.62, 9.79, 19.0], [-8.37, 8.9, 19.02], [1.13, 6.17, 19.37], [-8.27, 11.37, 19.42], [-5.79, 12.0, 19.67], [-0.16, 5.64, 20.18], [2.35, 6.21, 20.45], [-7.05, 11.38, 20.54], [2.47, 8.71, 20.94], [-2.3, 7.78, 20.91], [-6.86, 9.81, 20.92], [-5.43, 14.17, 21.13], [-7.25, 12.33, 21.8], [-0.7, 3.54, 21.58], [0.97, 5.41, 22.44], [-3.21, 9.91, 22.75], [1.26, 7.84, 22.81], [-1.1, 8.63, 22.99], [-0.52, 2.71, 22.96], [-1.24, 6.09, 23.3], [-6.73, 14.46, 23.2], [0.68, 3.41, 23.8], [-4.73, 11.38, 24.09], [-5.56, 14.96, 24.28], [-4.75, 9.07, 24.68], [-6.9, 9.79, 24.45], [-2.8, 7.68, 24.6], [-6.91, 12.12, 24.45], [-5.69, 13.9, 25.45], [-3.24, 12.53, 6.95], [-6.09, 5.48, 8.0], [-0.18, 1.08, 7.74], [-5.99, 7.81, 7.75], [-8.11, 8.63, 7.8], [-3.34, 11.44, 8.11], [-4.21, 15.09, 8.19], [-3.75, 5.42, 8.54], [-2.16, 11.93, 9.17], [-1.72, 2.62, 9.11], [-2.46, 6.11, 9.26], [2.2, 8.94, 9.43], [-0.17, 9.73, 9.56], [-5.62, 16.5, 9.67], [0.13, 12.19, 9.95], [-2.1, 5.21, 10.56], [-5.68, 5.25, 10.59], [-3.44, 12.19, 11.31], [-6.06, 7.77, 11.45], [-0.67, 1.0, 11.48], [-1.39, 8.87, 11.5], [-5.89, 6.2, 11.87], [-1.24, 11.36, 11.93], [-2.82, 3.19, 12.19], [-3.09, 14.38, 12.73], [-4.66, 6.22, 12.98], [-0.05, 11.42, 13.03], [-4.57, 8.69, 13.38], [-5.26, 16.59, 13.4], [0.15, 9.84, 13.44], [-2.47, 5.37, 13.6], [-0.29, 12.38, 14.31], [-3.79, 12.38, 14.34], [-5.97, 5.37, 15.05], [-0.39, 1.05, 15.21], [-5.81, 7.8, 15.25], [-8.07, 8.69, 15.27], [-3.55, 11.42, 15.62], [-4.12, 15.01, 15.67], [-3.64, 5.59, 15.92], [-2.29, 12.0, 16.48], [-1.8, 2.58, 16.73], [-2.37, 6.17, 16.79], [2.15, 8.9, 17.14], [-0.12, 9.79, 17.15], [-5.53, 16.54, 17.19], [0.05, 12.22, 17.36], [-2.13, 5.21, 18.06], [-5.64, 5.21, 18.1], [-3.46, 12.22, 18.8], [-6.07, 7.74, 18.96], [-0.66, 0.99, 19.0], [-1.36, 8.9, 19.02], [-5.88, 6.17, 19.37], [-1.26, 11.37, 19.42], [-2.83, 3.2, 19.67], [-3.11, 14.39, 20.19], [-4.66, 6.22, 20.45], [-0.04, 11.38, 20.53], [-4.52, 8.71, 20.98], [-5.25, 16.57, 20.87], [0.15, 9.81, 20.93], [-2.5, 5.35, 21.15], [-0.28, 12.37, 21.76], [-3.74, 12.35, 21.76], [-6.0, 5.38, 22.47], [-0.23, 1.1, 22.67], [-5.69, 7.81, 22.83], [-8.07, 8.62, 22.94], [-3.44, 11.51, 23.11], [-4.2, 14.93, 23.29], [-3.76, 5.54, 23.3], [-2.17, 12.21, 23.86], [-1.91, 2.59, 23.78], [-2.58, 6.1, 24.32], [2.23, 9.08, 24.57], [0.04, 9.76, 24.58], [-5.75, 16.54, 24.59], [0.1, 12.08, 24.73], [-2.65, 5.07, 25.54], [-5.2, 15.13, 49.05], [0.7, 6.31, 47.76], [1.59, 5.09, 47.6], [1.54, 7.53, 47.51], [-5.6, 15.06, 46.63], [-7.11, 13.33, 45.92], [2.64, 8.0, 45.67], [1.25, 3.73, 45.29], [0.94, 8.62, 45.06], [2.25, 6.19, 45.13], [-5.07, 10.6, 43.85], [-6.39, 12.97, 44.03], [3.26, 8.17, 43.77], [0.61, 3.64, 43.4], [0.24, 8.89, 43.17], [-5.05, 15.08, 42.29], [-7.6, 10.68, 42.21], [-5.74, 11.93, 41.39], [-0.35, 0.7, 41.35], [-6.53, 10.68, 41.2], [0.8, 6.3, 40.93], [1.69, 5.11, 40.77], [1.61, 7.53, 40.73], [-5.56, 15.08, 39.91], [-7.08, 10.68, 39.84], [-7.05, 13.33, 38.9], [2.66, 8.06, 38.77], [1.17, 3.91, 38.37], [0.88, 8.53, 38.22], [2.3, 6.25, 38.26], [-5.01, 10.65, 36.99], [-6.45, 12.94, 37.03], [3.19, 8.3, 36.88], [0.64, 3.67, 36.48], [0.27, 8.93, 36.35], [-5.05, 15.08, 35.44], [-7.6, 10.68, 35.36], [-5.74, 11.93, 34.54], [-0.35, 0.7, 34.5], [-6.53, 10.68, 34.35], [0.8, 6.3, 34.08], [1.69, 5.11, 33.92], [1.61, 7.53, 33.88], [-5.56, 15.08, 33.06], [-7.06, 10.68, 32.98], [-7.02, 13.31, 32.17], [2.65, 8.05, 31.95], [1.29, 3.76, 31.55], [0.95, 8.6, 31.29], [2.27, 6.21, 31.47], [-4.98, 10.62, 30.18], [-6.32, 13.09, 30.25], [3.31, 8.11, 30.02], [0.68, 3.62, 29.69], [0.22, 8.89, 29.41], [-7.46, 10.65, 29.06], [-5.77, 11.96, 27.89], [-0.58, 0.75, 27.64], [-6.73, 10.81, 27.75], [-7.69, 11.15, 26.73], [0.1, 6.33, 49.05], [-3.98, 6.31, 47.76], [-3.09, 5.09, 47.6], [-3.13, 7.53, 47.51], [-0.3, 6.27, 46.63], [-1.81, 4.53, 45.92], [-2.03, 8.0, 45.67], [-3.43, 3.73, 45.29], [-3.73, 8.62, 45.06], [-2.42, 6.19, 45.13], [0.22, 1.8, 43.85], [-1.09, 4.18, 44.03], [-1.42, 8.17, 43.77], [-4.06, 3.64, 43.4], [-4.43, 8.89, 43.17], [0.25, 6.28, 42.29], [1.75, 10.68, 42.21], [-0.44, 3.14, 41.39], [-0.97, 9.5, 41.35], [-1.23, 1.89, 41.2], [-3.87, 6.3, 40.93], [-2.98, 5.11, 40.77], [-3.07, 7.53, 40.73], [-0.27, 6.29, 39.91], [-1.78, 1.88, 39.84], [-1.76, 4.54, 38.9], [-2.01, 8.06, 38.77], [-3.51, 3.91, 38.37], [-3.8, 8.53, 38.22], [-2.38, 6.25, 38.26], [0.29, 1.85, 36.99], [-1.15, 4.14, 37.03], [-1.48, 8.3, 36.88], [-4.04, 3.67, 36.48], [-4.4, 8.93, 36.35], [0.25, 6.28, 35.44], [1.75, 10.68, 35.36], [-0.44, 3.14, 34.54], [-0.97, 9.5, 34.5], [-1.23, 1.89, 34.35], [-3.87, 6.3, 34.08], [-2.98, 5.11, 33.92], [-3.07, 7.53, 33.88], [-0.27, 6.29, 33.06], [-1.77, 1.89, 32.98], [-1.74, 4.5, 32.15], [-1.95, 8.01, 31.98], [-3.39, 3.75, 31.46], [-3.67, 8.58, 31.29], [-2.41, 6.2, 31.48], [0.18, 1.8, 30.17], [-1.0, 4.31, 30.25], [-1.36, 8.05, 30.04], [-0.02, 12.37, 29.65], [-4.36, 8.95, 29.49], [1.76, 10.73, 28.92], [-0.54, 3.18, 27.82], [-1.1, 9.29, 27.67], [-1.41, 1.99, 27.7], [-2.24, 2.04, 26.52], [-4.58, 6.33, 49.05], [-4.6, 15.1, 47.76], [-3.71, 13.89, 47.6], [-7.81, 7.53, 47.51], [-4.97, 6.27, 46.63], [-2.43, 13.33, 45.92], [-6.7, 8.0, 45.67], [-4.05, 12.52, 45.29], [-8.41, 8.62, 45.06], [-3.05, 14.98, 45.13], [-0.4, 10.6, 43.85], [-1.72, 12.97, 44.03], [-6.09, 8.17, 43.77], [-4.68, 12.44, 43.4], [-9.11, 8.89, 43.17], [-4.43, 6.28, 42.29], [-2.93, 10.68, 42.21], [-1.06, 11.93, 41.39], [-5.65, 9.5, 41.35], [-1.86, 10.68, 41.2], [-4.5, 15.09, 40.93], [-3.61, 13.91, 40.77], [-7.74, 7.53, 40.73], [-4.94, 6.29, 39.91], [-2.41, 10.68, 39.84], [-2.38, 13.33, 38.9], [-6.69, 8.06, 38.77], [-4.13, 12.71, 38.37], [-8.47, 8.53, 38.22], [-7.05, 6.25, 38.26], [-0.34, 10.65, 36.99], [-1.77, 12.94, 37.03], [-6.16, 8.3, 36.88], [-4.66, 12.46, 36.48], [-9.08, 8.93, 36.35], [-4.43, 6.28, 35.44], [-2.93, 10.68, 35.36], [-1.06, 11.93, 34.54], [-5.65, 9.5, 34.5], [-1.86, 10.68, 34.35], [-4.5, 15.09, 34.08], [-3.61, 13.91, 33.92], [-7.74, 7.53, 33.88], [-4.94, 6.29, 33.06], [-2.39, 10.69, 32.98], [-2.4, 13.3, 32.17], [-6.66, 8.04, 31.95], [-4.07, 12.6, 31.56], [-8.38, 8.58, 31.28], [-3.02, 15.01, 31.45], [-0.51, 10.56, 30.11], [-1.71, 13.0, 30.22], [-6.0, 8.15, 30.03], [-4.63, 12.47, 29.65], [-9.1, 8.94, 29.47], [-2.88, 10.65, 28.64], [-1.15, 11.69, 27.33], [-5.94, 9.58, 27.49], [-2.0, 10.47, 27.43], [-2.81, 10.23, 26.26]], "relaxed_positions_A": [[-0.28, 3.74, 6.95], [0.92, 5.48, 8.0], [-3.14, 9.87, 7.74], [1.03, 7.81, 7.75], [-1.1, 8.63, 7.8], [-0.38, 2.65, 8.11], [-1.25, 6.3, 8.19], [-6.71, 14.22, 8.54], [0.81, 3.13, 9.17], [-4.68, 11.42, 9.11], [-5.42, 14.9, 9.26], [-4.81, 8.94, 9.43], [-7.18, 9.73, 9.56], [-2.66, 7.7, 9.67], [-6.88, 12.19, 9.95], [-5.07, 14.01, 10.56], [1.33, 5.25, 10.59], [-0.47, 3.4, 11.31], [0.95, 7.77, 11.45], [-3.63, 9.79, 11.48], [-8.4, 8.87, 11.5], [1.12, 6.2, 11.87], [-8.26, 11.36, 11.93], [-5.78, 11.99, 12.19], [-0.13, 5.59, 12.73], [2.35, 6.22, 12.98], [-7.06, 11.42, 13.03], [2.44, 8.69, 13.38], [-2.3, 7.8, 13.4], [-6.86, 9.84, 13.44], [-5.43, 14.17, 13.6], [-7.3, 12.38, 14.31], [-0.83, 3.58, 14.34], [1.04, 5.37, 15.05], [-3.36, 9.84, 15.21], [1.2, 7.8, 15.25], [-1.06, 8.69, 15.27], [-0.59, 2.63, 15.62], [-1.16, 6.22, 15.67], [-6.6, 14.38, 15.92], [0.67, 3.2, 16.48], [-4.77, 11.37, 16.73], [-5.33, 14.96, 16.79], [-4.86, 8.9, 17.14], [-7.13, 9.79, 17.15], [-2.57, 7.74, 17.19], [-6.96, 12.22, 17.36], [-5.09, 14.01, 18.06], [1.37, 5.21, 18.1], [-0.5, 3.42, 18.8], [0.94, 7.74, 18.96], [-3.62, 9.79, 19.0], [-8.37, 8.9, 19.02], [1.13, 6.17, 19.37], [-8.27, 11.37, 19.42], [-5.79, 12.0, 19.67], [-0.16, 5.65, 20.21], [2.34, 6.21, 20.47], [-7.05, 11.38, 20.53], [2.46, 8.7, 20.87], [-2.32, 7.78, 20.94], [-6.86, 9.82, 20.96], [-5.45, 14.18, 21.1], [-7.24, 12.34, 21.81], [-0.7, 3.55, 21.63], [0.95, 5.4, 22.42], [-3.24, 9.9, 22.74], [1.22, 7.83, 22.82], [-1.12, 8.6, 22.96], [-0.49, 2.68, 22.97], [-1.25, 6.1, 23.34], [-6.74, 14.45, 23.26], [0.71, 3.38, 23.83], [-4.7, 11.35, 24.16], [-5.57, 14.94, 24.33], [-4.78, 9.0, 24.56], [-6.93, 9.77, 24.51], [-2.78, 7.68, 24.71], [-6.89, 12.1, 24.37], [-5.7, 13.88, 25.52], [-3.24, 12.53, 6.95], [-6.09, 5.48, 8.0], [-0.18, 1.08, 7.74], [-5.99, 7.81, 7.75], [-8.11, 8.63, 7.8], [-3.34, 11.44, 8.11], [-4.21, 15.09, 8.19], [-3.75, 5.42, 8.54], [-2.16, 11.93, 9.17], [-1.72, 2.62, 9.11], [-2.46, 6.11, 9.26], [2.2, 8.94, 9.43], [-0.17, 9.73, 9.56], [-5.62, 16.5, 9.67], [0.13, 12.19, 9.95], [-2.1, 5.21, 10.56], [-5.68, 5.25, 10.59], [-3.44, 12.19, 11.31], [-6.06, 7.77, 11.45], [-0.67, 1.0, 11.48], [-1.39, 8.87, 11.5], [-5.89, 6.2, 11.87], [-1.24, 11.36, 11.93], [-2.82, 3.19, 12.19], [-3.09, 14.38, 12.73], [-4.66, 6.22, 12.98], [-0.05, 11.42, 13.03], [-4.57, 8.69, 13.38], [-5.26, 16.59, 13.4], [0.15, 9.84, 13.44], [-2.47, 5.37, 13.6], [-0.29, 12.38, 14.31], [-3.79, 12.38, 14.34], [-5.97, 5.37, 15.05], [-0.39, 1.05, 15.21], [-5.81, 7.8, 15.25], [-8.07, 8.69, 15.27], [-3.55, 11.42, 15.62], [-4.12, 15.01, 15.67], [-3.64, 5.59, 15.92], [-2.29, 12.0, 16.48], [-1.8, 2.58, 16.73], [-2.37, 6.17, 16.79], [2.15, 8.9, 17.14], [-0.12, 9.79, 17.15], [-5.53, 16.54, 17.19], [0.05, 12.22, 17.36], [-2.13, 5.21, 18.06], [-5.64, 5.21, 18.1], [-3.46, 12.22, 18.8], [-6.07, 7.74, 18.96], [-0.66, 0.99, 19.0], [-1.36, 8.9, 19.02], [-5.88, 6.17, 19.37], [-1.26, 11.37, 19.42], [-2.83, 3.2, 19.67], [-3.11, 14.4, 20.21], [-4.67, 6.22, 20.47], [-0.04, 11.38, 20.53], [-4.54, 8.71, 20.9], [-5.27, 16.56, 20.91], [0.14, 9.82, 20.96], [-2.5, 5.37, 21.11], [-0.25, 12.34, 21.81], [-3.77, 12.37, 21.8], [-6.04, 5.38, 22.44], [-0.24, 1.08, 22.66], [-5.74, 7.81, 22.84], [-8.09, 8.59, 22.93], [-3.46, 11.5, 23.12], [-4.22, 14.93, 23.34], [-3.77, 5.59, 23.32], [-2.19, 12.2, 23.88], [-1.85, 2.55, 23.86], [-2.59, 6.11, 24.36], [2.21, 9.03, 24.48], [0.03, 9.76, 24.61], [-5.75, 16.52, 24.7], [0.13, 12.08, 24.5], [-2.68, 5.06, 25.57], [-5.22, 15.12, 49.12], [0.68, 6.3, 47.84], [1.57, 5.08, 47.68], [1.52, 7.52, 47.58], [-5.62, 15.06, 46.7], [-7.13, 13.32, 46.0], [2.62, 7.99, 45.75], [1.22, 3.72, 45.37], [0.92, 8.61, 45.14], [2.23, 6.18, 45.21], [-5.1, 10.59, 43.93], [-6.42, 12.96, 44.11], [3.23, 8.16, 43.84], [0.59, 3.64, 43.47], [0.22, 8.88, 43.25], [-5.08, 15.07, 42.36], [-7.62, 10.67, 42.29], [-5.76, 11.92, 41.47], [-0.37, 0.7, 41.42], [-6.55, 10.68, 41.27], [0.78, 6.29, 41.01], [1.67, 5.1, 40.85], [1.59, 7.53, 40.8], [-5.59, 15.07, 39.99], [-7.11, 10.67, 39.92], [-7.08, 13.32, 38.98], [2.64, 8.05, 38.85], [1.15, 3.9, 38.45], [0.85, 8.53, 38.3], [2.28, 6.24, 38.34], [-5.04, 10.64, 37.07], [-6.47, 12.93, 37.11], [3.17, 8.29, 36.96], [0.61, 3.66, 36.56], [0.25, 8.92, 36.43], [-5.08, 15.07, 35.51], [-7.62, 10.67, 35.44], [-5.76, 11.92, 34.62], [-0.37, 0.7, 34.58], [-6.55, 10.68, 34.42], [0.78, 6.29, 34.16], [1.67, 5.1, 34.0], [1.59, 7.53, 33.95], [-5.59, 15.07, 33.14], [-7.09, 10.67, 33.06], [-7.05, 13.31, 32.2], [2.63, 8.04, 31.96], [1.28, 3.76, 31.59], [0.93, 8.57, 31.33], [2.25, 6.2, 31.52], [-5.03, 10.6, 30.25], [-6.32, 13.09, 30.34], [3.28, 8.11, 30.08], [0.65, 3.6, 29.73], [0.21, 8.91, 29.44], [-7.53, 10.68, 29.14], [-5.82, 11.97, 28.0], [-0.57, 0.75, 27.79], [-6.77, 10.81, 27.83], [-7.69, 11.1, 26.79], [0.08, 6.33, 49.12], [-4.0, 6.3, 47.84], [-3.11, 5.08, 47.68], [-3.15, 7.52, 47.58], [-0.32, 6.26, 46.7], [-1.83, 4.53, 46.0], [-2.05, 7.99, 45.75], [-3.45, 3.72, 45.37], [-3.75, 8.61, 45.14], [-2.45, 6.18, 45.21], [0.2, 1.8, 43.93], [-1.12, 4.17, 44.11], [-1.44, 8.16, 43.84], [-4.08, 3.64, 43.47], [-4.46, 8.88, 43.25], [0.22, 6.27, 42.36], [1.72, 10.67, 42.29], [-0.46, 3.13, 41.47], [-0.99, 9.49, 41.42], [-1.25, 1.88, 41.27], [-3.89, 6.29, 41.01], [-3.0, 5.1, 40.85], [-3.09, 7.53, 40.8], [-0.29, 6.28, 39.99], [-1.81, 1.87, 39.92], [-1.78, 4.53, 38.98], [-2.03, 8.05, 38.85], [-3.53, 3.9, 38.45], [-3.82, 8.53, 38.3], [-2.4, 6.24, 38.34], [0.26, 1.84, 37.07], [-1.17, 4.14, 37.11], [-1.51, 8.29, 36.96], [-4.06, 3.66, 36.56], [-4.43, 8.92, 36.43], [0.22, 6.27, 35.51], [1.72, 10.67, 35.44], [-0.46, 3.13, 34.62], [-0.99, 9.49, 34.58], [-1.25, 1.88, 34.42], [-3.89, 6.29, 34.16], [-3.0, 5.1, 34.0], [-3.09, 7.53, 33.95], [-0.29, 6.28, 33.14], [-1.8, 1.88, 33.06], [-1.79, 4.49, 32.17], [-2.01, 8.01, 31.95], [-3.42, 3.75, 31.51], [-3.7, 8.56, 31.27], [-2.44, 6.19, 31.52], [0.17, 1.8, 30.26], [-1.02, 4.3, 30.33], [-1.36, 8.04, 30.08], [-0.05, 12.35, 29.66], [-4.43, 8.96, 29.46], [1.73, 10.71, 29.01], [-0.58, 3.18, 27.92], [-1.11, 9.35, 27.79], [-1.43, 1.98, 27.77], [-2.25, 1.99, 26.6], [-4.6, 6.33, 49.12], [-4.62, 15.09, 47.84], [-3.73, 13.88, 47.68], [-7.83, 7.52, 47.58], [-4.99, 6.26, 46.7], [-2.45, 13.32, 46.0], [-6.73, 7.99, 45.75], [-4.08, 12.51, 45.37], [-8.43, 8.61, 45.14], [-3.07, 14.97, 45.21], [-0.42, 10.59, 43.93], [-1.74, 12.96, 44.11], [-6.11, 8.16, 43.84], [-4.71, 12.43, 43.47], [-9.13, 8.88, 43.25], [-4.45, 6.27, 42.36], [-2.95, 10.67, 42.29], [-1.08, 11.92, 41.47], [-5.67, 9.49, 41.42], [-1.88, 10.68, 41.27], [-4.52, 15.08, 41.01], [-3.63, 13.9, 40.85], [-7.76, 7.53, 40.8], [-4.96, 6.28, 39.99], [-2.43, 10.67, 39.92], [-2.4, 13.32, 38.98], [-6.71, 8.05, 38.85], [-4.15, 12.7, 38.45], [-8.49, 8.53, 38.3], [-7.07, 6.24, 38.34], [-0.36, 10.64, 37.07], [-1.8, 12.93, 37.11], [-6.18, 8.29, 36.96], [-4.69, 12.45, 36.56], [-9.1, 8.92, 36.43], [-4.45, 6.27, 35.51], [-2.95, 10.67, 35.44], [-1.08, 11.92, 34.62], [-5.67, 9.49, 34.58], [-1.88, 10.68, 34.42], [-4.52, 15.08, 34.16], [-3.63, 13.9, 34.0], [-7.76, 7.53, 33.95], [-4.96, 6.28, 33.14], [-2.42, 10.68, 33.06], [-2.41, 13.29, 32.19], [-6.7, 8.04, 31.94], [-4.07, 12.58, 31.62], [-8.42, 8.55, 31.3], [-3.02, 15.0, 31.49], [-0.48, 10.55, 30.21], [-1.73, 12.98, 30.3], [-6.06, 8.14, 30.07], [-4.65, 12.42, 29.71], [-9.15, 8.96, 29.47], [-2.93, 10.6, 28.82], [-1.19, 11.78, 27.69], [-5.94, 9.58, 27.67], [-2.02, 10.54, 27.59], [-2.79, 10.43, 26.4]], "largest_force_eV_per_A": 0.133}, "run_times": ["structure search with the learned potential PET-MAD and D3 (340 atoms): 2,090 s on 16 vCPUs (AMD EPYC).", "r²SCAN+rVV10 potentials and edges of a bulk crystal in our DFT code, 2 runs (20 to 32 atoms): 8 to 19 s each on 16 vCPUs (AMD EPYC, Intel Xeon).", "HSE06 band edges of a bulk crystal in our DFT code (32 atoms): 12 s on 60 vCPUs (AMD EPYC).", "HSE06 band edges of a bulk crystal in our DFT code (20 atoms): 12 s on 16 vCPUs (Intel Xeon).", "r²SCAN+rVV10 relaxation of a slab in our DFT code, 4 runs (160 to 340 atoms): 167 to 3,914 s each on 16 vCPUs (AMD EPYC).", "r²SCAN+rVV10 single point of a slab in our DFT code, 3 runs (160 to 340 atoms): 93 to 377 s each on 16 vCPUs (AMD EPYC)."]}